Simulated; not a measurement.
{"formula": "AgBi3O2(PO4)2", "space_group": "P1", "property": "orbital make-up of the electronic states", "method": {"name": "r²SCAN, with Löwdin's projections of the states", "program": "our DFT code", "known_error": "In our tests on 61 crystals, our DFT code and VASP agreed within 0.05 eV on a centre and 1 point on a share nine times in ten, but another choice of orbitals often changes a share by 10 to 60% of itself, and typically moves a centre by 0.1 eV, or by 0.3 for an early metal's d and 0.7 for a metal's p."}, "notes": ["Our DFT code projects the states on free atoms' orbitals, made orthogonal by Löwdin's method, and our own script averages over energy, so counts and shares are approximate.", "A shell's centre is the mean energy of the middle 80% of its filled states, over all its element's atoms, and its marks are the means around their 10% and 90% points. Its count includes its share of the bonds, so a formally empty shell has one too.", "What a shell has below the lowest energy that is counted, as in the 2s bands of N, O and F, is left out, so its count can be short.", "Energies are from the valence-band top, and states are counted down to −12 eV, or −17 for Bi 6s. A shell may have gaps between its marks, so its centre is a mean and needn't be a level. Weight in a distant band can pull a mark far out, and the centre too.", "The shares of the highest filled and the lowest empty state are means over any states that are degenerate with them. Those within 0.3 eV can differ, since a flatter band nearby can outweigh that state.", "The rest of the states lies in shells that aren't named, such as most elements' outer s, or in no orbital, as between the atoms. Most metals' empty p shells aren't projected on, so their neighbours' counts and shares take in part of that weight.", "These states are calculated without spin–orbit coupling, which would split Bi 6p.", "The remaining notes are on the crystal's structure and ground state.", "r²SCAN puts Cu's and Ag's filled d levels too high, so such a compound's gap is typically 0.8 to 1.5 eV too narrow, and can close.", "With spin–orbit coupling a gap in r²SCAN is usually too narrow, so it needn't be nearer the real one than the gap without."], "values": {"filled_shells": {"Ag 4d": {"electrons_per_atom": 9.9, "centre_eV": -1.64, "lower_mark_eV": -3.3, "upper_mark_eV": -0.5}, "Bi 6s": {"electrons_per_atom": 1.8, "centre_eV": -8.75, "lower_mark_eV": -10.9, "upper_mark_eV": -1.6}, "Bi 6p": {"electrons_per_atom": 1.3, "centre_eV": -4.59, "lower_mark_eV": -7.3, "upper_mark_eV": -2.0}, "P 3p": {"electrons_per_atom": 1.0, "centre_eV": -6.04, "lower_mark_eV": -7.1, "upper_mark_eV": -3.6}, "O 2p": {"electrons_per_atom": 5.0, "centre_eV": -3.69, "lower_mark_eV": -7.3, "upper_mark_eV": -1.4}}, "shares_within_0.3_eV_of_the_valence_band_top_percent": {"Ag 4d": 58, "O 2p": 36, "Bi 6s": 1, "Bi 6p": 1, "the rest": 4}, "shares_within_0.3_eV_of_the_conduction_band_bottom_percent": {"Bi 6p": 53, "O 2p": 11, "Bi 6s": 3, "Ag 4d": 2, "P 3p": 1, "the rest": 29}, "shares_of_the_highest_filled_state_percent": {"Ag 4d": 55, "O 2p": 39, "Bi 6s": 2, "the rest": 4}, "shares_of_the_lowest_empty_state_percent": {"Bi 6p": 54, "O 2p": 10, "Bi 6s": 3, "Ag 4d": 3, "P 3p": 1, "the rest": 30}}, "structure": {"cell": {"a": 5.673, "b": 6.636, "c": 6.885, "alpha": 105.64, "beta": 109.56, "gamma": 99.34}, "sites": [["Ag", "1a", 0, 0, 0], ["Bi", "1a", 0.18, 0.5857, 0.072], ["Bi", "1a", 0.4304, 0.1922, 0.7336], ["Bi", "1a", 0.7499, 0.4104, 0.327], ["P", "1a", 0.3911, 0.6506, 0.6555], ["P", "1a", 0.8098, 0.9665, 0.4295], ["O", "1a", 0.2112, 0.6411, 0.4251], ["O", "1a", 0.2132, 0.5123, 0.7303], ["O", "1a", 0.3527, 0.3189, 0.064], ["O", "1a", 0.5036, 0.8876, 0.8157], ["O", "1a", 0.5965, 0.0818, 0.4408], ["O", "1a", 0.6054, 0.5406, 0.6436], ["O", "1a", 0.6696, 0.7254, 0.2754], ["O", "1a", 0.8249, 0.3502, 0.0138], ["O", "1a", 0.9751, 0.0839, 0.3334], ["O", "1a", 0.9912, 0.9746, 0.6555]], "relaxed_in": "r²SCAN", "starting_structure": "a guess, made by putting other elements into another crystal's structure, and relaxing or resizing it with learned potentials"}, "ground_state": {"method": "r²SCAN", "program": "our DFT code", "energy_above_hull_meV_per_atom": 5, "magnetic_order": "none"}, "run_times": {"this_property": ["Our DFT code, r²SCAN single point with density of states (16 atoms, 80 k-points, 891-point k-mesh for the density of states): 88 s on 16 vCPUs (AMD EPYC)."]}}